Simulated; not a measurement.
{"property": "segregation of a dopant, solute or vacancy to a planar fault", "host": "WSi2", "host_structure": "C11b", "fault": "stacking fault on (1 1 0), with a shift of 1/4[1 -1 1]", "guest": "a vacancy of W", "series": ["Guests on sites of W at the stacking fault on (1 1 0), with a shift of 1/4[1 -1 1] in C11b WSi2"], "definition": "A segregation energy is that of the cell with the guest at a site, less that with it at the reference, 12.5 Å from the fault's middle. A negative one means that the fault binds the guest.", "method": "r²SCAN, with plane waves and PAW, in a fixed periodic cell of 132 sites, in which the faults lie 25 Å apart and the guest 9.0 Å from its images. The learned potential PET-MAD, which knows no charge, relaxed 15 starts, with the guest or its neighbours pushed off each site. r²SCAN relaxed every atom, from each ideal site, keeping each start's symmetry. The plane waves faded out smoothly about a cutoff of 330 eV, with Gaussian smearing of 0.2 eV, and energies are taken to zero width. It was relaxed on 3×3×1 k-points, and its energy is on 8×8×2. The DFT code's search for lower electronic states ran on each final structure, on the coarser mesh, and included magnetic ones. PBEsol and RPBE repeated the main sites as single points on r²SCAN's structures, at 330 and 330 eV. The structures were scaled by 0.999 for PBEsol and 1.011 for RPBE, which brings the pure host to that functional's own volume. There is no spin–orbit coupling, and no vibration or temperature. Neighbours are listed out to 3.15 Å, or to 1.22 times the nearest one's distance if that is more.", "known_errors": "These segregation energies haven't been checked against measurements. Wider or longer cells, or denser k-meshes, moved the energies of ten substitutional solutes in nonmagnetic elemental metals by 0.005 eV (5%) on average, and at most by 0.02. Larger cells weren't tried in compounds. A search with three times the starts and no symmetry changed one of 13 cases drawn at random, none of them an interstitial, by over 0.01 eV. That was Ni in TiN, by 0.06, which can leave its site in several directions. A metal's expansion is an estimate, corrected by the finer mesh's stress and a guessed stiffness, and can differ by 0.05 Å from its relaxed structure's.", "segregation_energy_on_the_site_nearest_the_fault's_middle_eV": {"r2SCAN": 0.12, "PBEsol": 0.127, "RPBE": 0.066}, "agreement": "The methods agree on the sign. They span 0.061, or 58% of their mean size.", "lowest_site_near_the_fault": {"height_ang": -3.37, "segregation_energy_eV": {"r2SCAN": -0.429, "PBEsol": -0.384, "RPBE": -0.385}}, "sites": [{"height_ang": -1.12, "segregation_energy_eV": {"r2SCAN": 0.12, "PBEsol": 0.127, "RPBE": 0.066}, "r2SCAN": {"without_the_guest": {"neighbours_ang": "4 Si at 2.591, 2 Si at 2.602, 2 Si at 2.608, 2 Si at 2.636", "bader_charge_e": 0.06}, "neighbours_ang": "2 Si at 2.439, 2 Si at 2.446, 2 Si at 2.513, 2 Si at 2.527, 2 Si at 2.600", "segregation_on_the_coarser_mesh_eV": 0.073}}, {"height_ang": -3.37, "segregation_energy_eV": {"r2SCAN": -0.429, "PBEsol": -0.384, "RPBE": -0.385}, "r2SCAN": {"without_the_guest": {"neighbours_ang": "8 Si at 2.611, 2 Si at 2.616", "bader_charge_e": 0.1}, "neighbours_ang": "4 Si at 2.527, 4 Si at 2.543, 2 Si at 2.600", "segregation_on_the_coarser_mesh_eV": -0.448}}, {"height_ang": -5.64, "segregation_energy_eV": {"r2SCAN": -0.024}, "r2SCAN": {"without_the_guest": {"neighbours_ang": "2 Si at 2.604, 4 Si at 2.609, 4 Si at 2.617", "bader_charge_e": 0.08}, "neighbours_ang": "2 Si at 2.513, 2 Si at 2.538, 3 Si at 2.544, 1 Si at 2.548, 2 Si at 2.615", "segregation_on_the_coarser_mesh_eV": -0.036}}, {"height_ang": -10.19, "segregation_energy_eV": {"r2SCAN": 0.006}, "r2SCAN": {"without_the_guest": {"neighbours_ang": "8 Si at 2.611, 2 Si at 2.613", "bader_charge_e": 0.08}, "neighbours_ang": "2 Si at 2.529, 2 Si at 2.534, 4 Si at 2.540, 2 Si at 2.610", "segregation_on_the_coarser_mesh_eV": 0.003}}, {"height_ang": 12.46, "role": "the reference", "stands_at_eV": 0.0, "r2SCAN": {"without_the_guest": {"neighbours_ang": "10 Si at 2.611", "bader_charge_e": 0.08}, "neighbours_ang": "4 Si at 2.532, 4 Si at 2.540, 2 Si at 2.610"}}], "relaxation_volume_at_the_reference_from_the_cell's_pressure_r2SCAN_ang3": -2.9, "clean_fault_r2SCAN": {"energy_mJ_per_m2": 518, "expansion_along_the_normal_ang": -0.06, "volume_for_each_site_ang3": 13.38}, "perfect_crystal_r2SCAN": {"space_group": "I4/mmm (139)", "unstrained_cell_to_which_the_indices_refer": {"a_ang": 3.211, "b_ang": 3.211, "c_ang": 7.804, "alpha": 90.0, "beta": 90.0, "gamma": 90.0}, "bulk_modulus_at_fixed_shape_and_sites_GPa": 237}, "structures_r2SCAN": {"about": "The atoms are those nearest the guest, in Å from it, with z along the fault's normal.", "cell_ang": [[9.029, 0.0, 0.0], [4.46, 7.85, 0.0], [-2.257, 0.0, 24.918]], "at_a_height_of_-1.12_ang": ["Si 0.002 -1.256 2.089", "Si -0.001 1.254 2.092", "Si -1.084 -0.626 -2.101", "Si 1.082 0.626 -2.104", "Si -2.146 -1.305 0.039", "Si 2.147 1.305 0.040", "Si -0.024 -2.526 -0.039", "Si 0.025 2.527 -0.038", "Si 2.249 -1.303 0.002", "Si -2.251 1.303 0.002", "W -2.256 -0.016 2.232", "W 2.257 0.016 2.232", "W -1.156 1.969 -2.241", "W 1.155 -1.970 -2.242", "Si -2.249 2.591 2.223", "Si 2.249 -2.591 2.223", "Si -2.259 -2.602 2.228", "Si 2.262 2.603 2.228", "Si 3.403 -0.648 -2.245", "Si -3.404 0.647 -2.246", "Si 1.115 3.276 -2.258", "Si -1.115 -3.277 -2.258", "W 3.369 1.956 -2.245", "W -3.372 -1.958 -2.245", "W -0.037 3.914 2.222", "W 0.037 -3.914 2.223", "W -2.230 -3.925 0.001", "W -4.514 0.000 0.017", "W 0.000 0.000 -4.515", "Si -1.138 0.655 4.457"], "at_the_reference": ["Si -1.079 -0.628 -2.201", "Si 1.079 0.628 2.201", "Si -1.080 -0.628 2.203", "Si 1.080 0.628 -2.203", "Si -0.032 2.539 0.000", "Si -2.193 1.282 0.000", "Si 2.193 -1.282 0.000", "Si 0.032 -2.539 0.000", "Si -2.256 -1.313 0.000", "Si 2.256 1.313 0.000", "W -1.138 1.955 -2.265", "W 1.138 -1.955 2.265", "W -1.138 1.955 2.265", "W 1.138 -1.955 -2.265", "Si -3.396 0.648 2.271", "Si 1.114 3.272 2.271", "Si -3.395 0.648 -2.271", "Si 1.114 3.273 -2.271", "Si -1.114 -3.273 2.271", "Si 3.395 -0.648 2.271", "Si -1.114 -3.272 -2.271", "Si 3.396 -0.648 -2.271", "W -3.364 -1.958 2.263", "W -3.364 -1.958 -2.263", "W 3.364 1.958 2.263", "W 3.364 1.958 -2.263", "W 2.230 3.925 0.000", "W 4.514 0.000 0.000", "W -2.284 3.925 0.000", "W 0.000 0.000 -4.551"]}, "run_times": ["r²SCAN relaxation of the perfect crystal, in the DFT code (3 atoms): 45 s on 8 vCPUs (AMD EPYC).", "a search of a boundary's structures on the learned potential PET-MAD (33 atoms): 40 s on 16 vCPUs (Intel Xeon).", "r²SCAN relaxation of a fault, with single points of it and of the perfect crystal, in the DFT code (33 atoms): 418 s on 16 vCPUs (AMD EPYC).", "a search of a guest's sites and forms on the learned potential PET-MAD (132 atoms): 37 s on 16 vCPUs (AMD EPYC).", "r²SCAN runs of the wide cell without a guest, in the DFT code, 2 runs (132 atoms): 91 to 252 s each on 16 vCPUs (AMD EPYC).", "r²SCAN relaxation and single point of a guest at one site, in the DFT code, 5 runs (131 atoms): 481 to 2,393 s each on 16 vCPUs (AMD EPYC, Intel Xeon).", "PBEsol search for the perfect crystal's volume, in the DFT code (3 atoms): 11 s on 8 vCPUs (AMD EPYC).", "PBEsol single points on r²SCAN's structures, in the DFT code, 3 runs (131 atoms): 420 to 745 s each on 16 vCPUs (Intel Xeon, Intel Xeon 6975P-C).", "RPBE search for the perfect crystal's volume, in the DFT code (3 atoms): 21 s on 8 vCPUs (AMD EPYC).", "RPBE single points on r²SCAN's structures, in the DFT code, 3 runs (131 atoms): 483 to 1,059 s each on 16 vCPUs (AMD EPYC 9755, Intel Xeon)."]}